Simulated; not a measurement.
{"formula": "RaZrV2O8", "space_group": "P-3m1", "property": "effective masses", "method": {"name": "r²SCAN without spin–orbit coupling or phonons, as the bare bands' conductivity masses, averaged over each edge's carriers at 300 K", "program": "The DFT code and BoltzTraP2 26.3.1", "known_error": "In our tests against HSE06 with spin–orbit coupling, r²SCAN's mean masses were 8% off for the electrons of 12 semiconductors and 13% off for the holes of nine, which were mostly too light."}, "notes": ["A carrier's mass is the harmonic mean over directions.", "The distance to the next band is the least at one k-point, among the states within 0.1 eV of the edge.", "Values are capped at 50 mₑ. A heavier mass is only rough, and the interpolation's noise can make it far too light.", "The remaining notes are on the crystal's structure and ground state.", "Nearly all the compounds of Ra from which the hull is built are copies of like elements' compounds, so a missing competing phase is likelier than usual.", "In our tests on thirteen oxides of pentavalent V, the gap in r²SCAN was from 13% narrower than the measured one to 30% wider, and more often wider."], "values": {"electron_mass_mₑ": 1.4, "electron_masses_by_direction_mₑ": {"in the ab plane": 1.0, "along c": 3.5}, "electron_density_of_states_mass_mₑ": 2.2, "effective_density_of_conduction_states_at_300_K_per_cm3": 8.4e+19, "conduction_bottom_at": "Γ", "distance_to_the_next_conduction_band_eV": 0.0, "hole_mass_mₑ": 2.3, "hole_masses_by_direction_mₑ": {"in the ab plane": 1.5, "along c": "over 50"}, "hole_density_of_states_mass_mₑ": 4.0, "effective_density_of_valence_states_at_300_K_per_cm3": 2e+20, "valence_top_at": "Γ", "distance_to_the_next_valence_band_eV": 0.11}, "structure": {"cell": {"a": 5.641, "c": 7.527}, "sites": [["Ra", "1a", 0, 0, 0], ["Zr", "1b", 0, 0, 0.5], ["V", "2d", "1/3", "2/3", 0.2552], ["O", "2d", "1/3", "2/3", 0.0365], ["O", "6i", 0.1653, 0.8347, 0.3261]], "relaxed_in": "r²SCAN", "starting_structure": "a guess, made by putting other elements into another crystal's structure, with its cell estimated from like compounds, by learned potentials and a fit to DFT's volumes"}, "ground_state": {"method": "r²SCAN", "program": "dft", "energy_above_hull_meV_per_atom": 0, "magnetic_order": "none"}, "notes_on_the_results": {"notes": ["Two bands meet at the conduction bottom, to within 5 meV.", "Holes, whose edge lies at Γ: 1.51 mₑ in the ab plane and 120 along c, with a harmonic mean of 2.25. Their density-of-states mass, with all bands and valleys, is 3.98 mₑ. At the edge's own wavevector, the next band lies 0.27 eV lower. Among the states within 0.1 eV of the edge, that vertical distance falls to about 0.11 eV."]}, "run_times": {"this_property": ["r²SCAN single point with band energies (12 atoms, 48 k-points, bands at 38 k-points): 10 s on 4 vCPUs (AMD EPYC).", "r²SCAN single point with band energies, 4 runs (12 atoms, 48 k-points): from 5 s (bands at 117 k-points) to 23 s (bands at 320 k-points) on 16 vCPUs, summing to 56 s.", "BoltzTraP2, band interpolation and Boltzmann transport (12 atoms, 8 bands, 335 irreducible k-points): 6 s on 4 vCPUs (AMD EPYC).", "Together these used 16 vCPU-minutes."]}}